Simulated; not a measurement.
{"formula": "FrInTe", "space_group": "Cmcm", "property": "plasma frequency and Fermi velocity", "method": {"name": "r²SCAN+rVV10", "program": "The DFT code and BoltzTraP2 26.3.1", "known_error": "In our tests on 28 metals, its plasma frequencies missed the measured ones by 13% in the median and were mostly too high, most of all in the magnets Fe and FeSn, at 1.7 and 2.6 times the measured."}, "notes": ["BoltzTraP2 interpolated the bands from 14394 irreducible k-points. The sums over the Fermi surface are at 300 K, without spin–orbit coupling. The plasma frequency is Drude's, unscreened. All electrons are taken to have one mean free path λ, which isn't calculated. Correlations that make electrons heavier are left out.", "The remaining notes are on the crystal's structure and ground state.", "Nearly all the compounds of Fr from which the hull is built are copies of like elements' compounds, so a missing competing phase is likelier than usual."], "caution": "Some of these results are doubtful; see the notes after them.", "structure": {"cell": {"a": 4.568, "b": 20.07, "c": 5.581}, "sites": [["Fr", "4c", 0, 0.1797, 0.25], ["In", "4c", 0, 0.9754, 0.25], ["Te", "4c", 0, 0.3805, 0.25]], "relaxed_in": "r²SCAN+rVV10", "starting_structure": "a guess, made by putting other elements into another crystal's structure, with its cell estimated from like compounds, by learned potentials and a fit to DFT's volumes"}, "values": {"plasma_frequency_eV": 0.78, "rms_fermi_velocity_1e5_m_per_s": 5.14, "resistivity_times_mean_free_path_1e-16_ohm_m2": 465, "lowest_plasma_frequency_eV": 0.21, "highest_plasma_frequency_eV": 1.3, "resistivity_times_mean_free_path_along_best_axis_1e-16_ohm_m2": 181, "resistivity_times_mean_free_path_along_worst_axis_1e-16_ohm_m2": null}, "ground_state": {"method": "r²SCAN+rVV10", "program": "dft", "energy_above_hull_meV_per_atom": 47, "magnetic_order": "none"}, "notes_on_the_results": {"notes": ["The plasma frequency is 1.30 eV along c, 0.33 along a and 0.21 along b, with a root mean square of 0.78. On their own k-mesh, these sums have 0.038 states per eV and atom at the Fermi level.", "The resistivity times λ is 181 × 10⁻¹⁶ Ω m² along c, 1400 along a and 4400 along b, with a harmonic mean of 465. A product of over 999 isn't given as a value, since it is only rough, and the k-mesh's noise can make it far too low.", "These figures aren't quite converged: between the two densest k-meshes that were used, the lowest, the middle and the highest plasma frequency differ by 0.00, 0.02 and 0.05 eV, and their root mean square by 4%.", "Its free electrons move almost only along one direction. Such a metal often opens a gap by a Peierls distortion, which needs a larger cell or less symmetry than the relaxation allows.", "In this method it has few carriers, whose number rests on a slight overlap of the bands, so these figures are only rough.", "The remaining notes are on the crystal's structure and ground state.", "The ground state's bands, in r²SCAN+rVV10, touch or overlap only slightly, and that functional can close a real gap."]}, "run_times": {"this_property": ["r²SCAN+rVV10 single point with band energies, 19 runs (6 atoms, 216 k-points): from 14 s (bands at 320 k-points) to 3.1 min (bands at 2,320 k-points) on 16 vCPUs, summing to 24 min.", "BoltzTraP2, band interpolation and Boltzmann transport, 5 runs (6 atoms): from 3 s (2 bands, 168 irreducible k-points) to 31 s (3 bands, 2,497 irreducible k-points) on 4 vCPUs (Intel Xeon), summing to 50 s.", "BoltzTraP2, band interpolation and Boltzmann transport, 2 runs (6 atoms, 3 bands): 2.0 min (6,960 irreducible k-points) and 14 min (14,394 irreducible k-points) on 32 vCPUs (Intel Xeon).", "Together these used 15 vCPU-hours."]}}